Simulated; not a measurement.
{"formula": "Nb9Pt4Ge", "space_group": "I4/mcm", "property": "orbital make-up of the electronic states", "method": {"name": "r²SCAN, with Löwdin's projections of the states", "program": "our DFT code", "known_error": "In our tests on 61 crystals, our DFT code and VASP agreed within 0.05 eV on a centre and 1 point on a share nine times in ten, but another choice of orbitals often changes a share by 10 to 60% of itself, and typically moves a centre by 0.1 eV, or by 0.3 for an early metal's d and 0.7 for a metal's p."}, "notes": ["Our DFT code projects the states on free atoms' orbitals, made orthogonal by Löwdin's method, and our own script averages over energy, so counts and shares are approximate.", "A shell's centre is the mean energy of the middle 80% of its filled states, over all its element's atoms, and its marks are the means around their 10% and 90% points. Its count includes its share of the bonds, so a formally empty shell has one too.", "Energies are from the Fermi level, and states are counted down to −12 eV, or −17 for Nb 4d, Ge 4s and Ge 4p. A shell may have gaps between its marks, so its centre is a mean and needn't be a level. Weight in a distant band can pull a mark far out, and the centre too.", "Densities of states are of both spins, and are converged to about 5%, except beside narrow peaks and in dips. Those at the Fermi level are averaged over about 0.1 eV, so beside a steep edge they take in its tail.", "The rest of the states lies in shells that aren't named, such as most elements' outer s, or in no orbital, as between the atoms. Most metals' empty p shells aren't projected on, so their neighbours' counts and shares take in part of that weight.", "These states are calculated without spin–orbit coupling, which would split Pt 5d."], "values": {"filled_shells": {"Nb 4d": {"electrons_per_atom": 4.2, "centre_eV": -2.25, "lower_mark_eV": -5.2, "upper_mark_eV": -0.5}, "Pt 5d": {"electrons_per_atom": 8.7, "centre_eV": -4.44, "lower_mark_eV": -6.2, "upper_mark_eV": -2.0}, "Ge 4s": {"electrons_per_atom": 1.2, "centre_eV": -9.63, "lower_mark_eV": -11.5, "upper_mark_eV": -5.1}, "Ge 4p": {"electrons_per_atom": 2.9, "centre_eV": -3.81, "lower_mark_eV": -7.3, "upper_mark_eV": -1.6}}, "states_at_the_fermi_level_per_eV_per_atom": 0.79, "mean_states_per_eV_per_atom_in_ranges_from_the_fermi_level": {"−1.5 to 0 eV": 0.86, "−0.3 to 0 eV": 0.62, "0 to 0.3 eV": 0.82, "0 to 1.5 eV": 0.76}, "shares_at_the_fermi_level_percent": {"Nb 4d": 77, "Pt 5d": 13, "Ge 4p": 1, "the rest": 9}, "states_at_the_fermi_level_per_eV_per_atom_of_its_element": {"Nb 4d": 0.94, "Pt 5d": 0.36, "Ge 4s": 0.016, "Ge 4p": 0.076}}, "structure": {"cell": {"a": 13.489, "c": 5.218}, "sites": [["Nb", "4b", 0, 0.5, 0.25], ["Nb", "16k", 0.0686, 0.2914, 0], ["Nb", "16k", 0.081, 0.8392, 0], ["Pt", "8e", 0.25, 0.25, 0.25], ["Pt", "8h", 0.1261, 0.6261, 0], ["Ge", "4a", 0, 0, 0.25]], "relaxed_in": "r²SCAN", "starting_structure": "a guess, made by putting other elements into another crystal's structure, and relaxing or resizing it with learned potentials"}, "ground_state": {"method": "r²SCAN", "program": "our DFT code", "energy_above_hull_meV_per_atom": 18, "magnetic_order": "none"}, "notes_on_the_results": {"notes": ["Within 1.5 eV of the Fermi level the density of states, per eV and atom and averaged over about 0.1 eV, is highest (1.09) at −0.95 eV. Within 1.5 eV of the Fermi level it is lowest (0.54) at −0.20 eV."]}, "run_times": {"this_property": ["Our DFT code, r²SCAN single point with density of states (28 atoms, 7×7×7 k-mesh, 14×14×14 k-mesh for the density of states): 7.0 min on 16 vCPUs (Intel Xeon)."]}}